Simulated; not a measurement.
{"what": "Modifying a surface, as before an etch: O replaced by S, on bare α-MoO₃(010)", "coverage": "14 exchanges in the cell, which is 10.8 per nm², or 14/9 for each (1×1) cell of the unreconstructed face", "series": "The coverage changes, through 1, 2, 4, 7, 9 and 14 in the cell.", "method": "Plane-wave PAW DFT, with a smooth cutoff centred on 570 eV, a Γ-centred 2×2 mesh, a dipole correction, and Gaussian smearing of 0.02 eV, extrapolated to zero. Slabs and gases were relaxed in r²SCAN+rVV10. RPBE, rev-vdW-DF2 and HSE06 are single points on the r²SCAN+rVV10 structures and lattice, and of those only rev-vdW-DF2 has dispersion. The cell keeps the untreated lattice, so a modified layer can be strained. Energies have no zero-point, thermal or spin–orbit terms, and none is a barrier. Each slab's energy had a search for lower electronic states, spin-polarised ones included (a lighter one in HSE06). Each gas is the lowest of a few shapes, in each functional's own lowest spin, which needn't be the measured ground state.", "starting_surface": "Mo₁₈O₅₄, over 129.2 Å². The slab was cut from the bulk crystal, with one double layer of octahedra, of which the lower Mo and two in three of their O are held. The face's indices are those of the setting Pbnm. The slab is one sheet, which is too thin for a step that removes Mo.", "search": "Basin hopping with short anneals, on the learned potentials PET-MAD-XS and PET-MAD-S (1.6), which have no spin, tried 3,301 structures, with the added atoms on the surface, in its bonds and beneath it. The surface's own atoms could move, but none was added or lost beyond the exchange, which fixes only the net composition. A structure didn't count if a molecule had come off, if two like added atoms had bonded, if one lay among the held atoms, or if it stood over 6 Å above the starting top. DFT calculated 0 of them and relaxed 0, with PET-MAD-S choosing the optimiser's steps. The lowest in this cell needn't be the real surface's form, nor one that it can reach.", "no_result": "On the learned potentials the search found no structure that counts. That doesn't show that the real surface is saturated.", "run_times": ["r²SCAN+rVV10 relaxation of the starting surface in the DFT code, with other functionals' single points (72 atoms): 564 s on 16 vCPUs (AMD EPYC).", "r²SCAN+rVV10 relaxations of a gas in the DFT code, with other functionals' single points, 4 runs (2 to 3 atoms): 143 to 800 s each on 8 vCPUs (AMD EPYC).", "relaxations with the treatment undone, on the learned potential PET-MAD-S (1.6): 97 s on 16 vCPUs (AMD EPYC).", "HSE06 single points, from r²SCAN+rVV10's states (72 atoms): 723 s on 32 vCPUs (AMD EPYC 9755).", "basin hopping on the learned potentials PET-MAD-XS and PET-MAD-S (1.6), 2 runs (72 atoms): 457 to 999 s each on 16 vCPUs (AMD EPYC, Intel Xeon)."]}